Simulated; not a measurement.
{"series": "Selective deposition: RuO₄ [ruthenium tetroxide] on a layer of benzaldehyde on each surface", "what_changes": "the surface", "about": "These values are gathered from the members' own records, and the series may have further members that aren't given here. A pair of members is compared in the methods that have both. The methods disagree on it if two put it in opposite orders, each by more than any stated margin, and it's otherwise too close to tell if one is within that margin. Signs are counted likewise. A percentage is null where the mean size is within the margin. Agreement between methods doesn't show that they're right.", "quantities": [{"quantity": "the whole precursor's adsorption energy on the full layer, in eV", "methods_and_checks": ["Plane-wave PAW DFT on slabs in the DFT code. Learned potentials proposed the structures, r²SCAN+rVV10 converged them, and any other method is a single point on those. Energies have no zero-point terms. Each member has the fastest of its searched reactions, by transition-state theory at 250 °C and 10 Pa, so the sort can change along the series. A product can fall back until its by-product leaves, or until a further step uses it up, which is assumed to take a second. An H atom that splits off an arriving molecule on a metal is assumed not to return. The layer is one packing in a small periodic cell, on an ideal slab, and a missing molecule repeats in every cell. A real layer has a range of gaps, and boundaries and dirt, and can spread aside to make room. A co-reactant can also change it, as by hydrolysing a silane's remaining ligands. So these numbers don't say whether a real film grows. No barrier in a layer has been checked against a measurement. Forty cases on layers were searched again, from another seed and with twice the effort. In r²SCAN+rVV10, 76 bound states moved by 0.06 eV on average (5% of the binding), and three were lower by 0.2 to 0.9 eV. 126 reactions' tops moved by 0.15 eV (13% of their mean distance from the gas's level): 12 were lower by 0.2 to 1.3 eV, and 14 higher by 0.2 to 1.0. So the fastest rate at 250 °C moved over a hundredfold on 17 of 75 faces. Both searches share their potentials and their rules for sites, and can miss the same path. These are calculated steps on ideal slabs, and no forecast of whether or where a film grows, even where the methods agree. A rule that we built on such steps called 22 of 50 published cases of selective deposition rightly (44%), where always saying “no selectivity” gets 25."], "members": [{"member": "bare Ru(0001)", "r²SCAN+rVV10": -1.98, "rev-vdW-DF2": -1.42, "optB88-vdW": -1.6}, {"member": "bare TiN(100)", "r²SCAN+rVV10": -6.34, "rev-vdW-DF2": -5.41, "optB88-vdW": -5.79}], "agreement": {"margin": 0.1, "all methods": {"on_each_member's_sign": {"agree": 2, "disagree": 0}, "on_each_pair's_order": {"agree": 1, "disagree": 0}}, "rev-vdW-DF2 against r²SCAN+rVV10": {"on_each_member's_sign": {"agree": 2, "disagree": 0}, "on_each_pair's_order": {"agree": 1, "disagree": 0}, "mean_difference": 0.745, "mean_absolute_difference_as_percent_of_the_mean_size": 17.9, "mean_absolute_difference_in_changes_between_members_as_percent_of_their_mean_size": 8.5}, "optB88-vdW against r²SCAN+rVV10": {"on_each_member's_sign": {"agree": 2, "disagree": 0}, "on_each_pair's_order": {"agree": 1, "disagree": 0}, "mean_difference": 0.465, "mean_absolute_difference_as_percent_of_the_mean_size": 11.2, "mean_absolute_difference_in_changes_between_members_as_percent_of_their_mean_size": 3.9}}}]}